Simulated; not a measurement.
{"material": "Pm-3m PrMg(110) on I4₁/amd HfSiO₄(101)", "family": "metals on semiconductors and insulators", "design": {"substrate": "HfSiO4", "film": "PrMg", "fit": 1}, "method": "One abrupt interface between two stoichiometric slabs in vacuum, at 0 K, with the film strained to the substrate. Indices are on the axes of each space group's standard setting. Each crystal was relaxed beforehand in r²SCAN+rVV10 in VASP. The learned potential PET-MAD ranked its faces and endings, and with D3 chose the arrangement, and but for magnetic metals and some other magnets set the film's thinning and inner displacements and each slab's far face, which DFT holds as they are. r²SCAN+rVV10 in our DFT code (PAW, 480 eV, dipole correction) relaxed up to 6 Å on each side of the interface, and the same atoms of each slab alone, for up to three pairs of endings. The values are those of the pair with the highest work of separation less the cost of its two cuts, which is the potential's less what the bare slabs gain in DFT. Band edges are those of the unstrained bulk crystals in HSE06, plus any spin–orbit shift from r²SCAN in VASP, lined up by the atoms' potentials in each slab's middle, and followed to the interface along any field there.", "check_against_measurements": {"summary": "The barriers were compared with published measurements on 249 pairs, whatever face was measured and with a pair's two barriers related by its measured gap, and were 0.45 eV off for electrons and 0.53 for holes (root mean square), with the largest misses on wide gaps. Their differences between two substrates under one metal beat predicting none, though for electrons only narrowly without the gaps of over 5 eV, but those between two metals on one substrate didn't: they were 0.44 eV off against 0.38, though 70% of those measured at 0.2 eV or more had the right sign. The works were compared with those of 62 pairs, mostly from liquid drops on ceramics or glass and then raised by 28% (the median by which the solid metals' calculated surface energies exceed their liquids' measured surface tensions), and were 0.76 J/m² too high on average, most of all on nitrides, SiC and diamond, and their differences were worse than predicting none (1.04 against 0.54 J/m²). The dipole is unchecked. Where two metals' barriers were calculated to differ by 0.65 eV or more, the measured difference was typically a third of that, so a ranking of metals is the calculation's, and may not hold in real contacts. The 25 electron barriers that were calculated at 0.6 eV or less, with 1.5 eV or more for holes, were 0.5 eV too low on average. About a fifth of the library was added after this comparison: most of its magnets, ordered alloys and semimetals, every crystal of over 24 atoms, and those with Pr, Nd or a noble gas. Eleven electron barriers with those metals, seven of them Cr's, were then 0.77 eV off, or 0.43 without Cr on BN, which was 2.2 eV too low. Three more were stopped unfinished.", "properties": {"electron barrier": {"bar": "missed, with an error in a change of substrate of 0.63 eV, against a bar of 0.40 and 1.31 for predicting no change", "least_change_taken_as_resolved": "0.65 eV"}, "hole barrier": {"bar": "missed, with an error in a change of substrate of 0.80 eV, against a bar of 0.40 and 1.71 for predicting no change", "least_change_taken_as_resolved": "0.8 eV"}}, "failed": {"a barrier's change between two metals on one substrate": "an error of 0.44 eV, against a bar of 0.40 and 0.38 for predicting no change", "work of separation": "an error in a change of 1.04 J/m², against a bar of 0.45 and 0.54 for predicting no change"}}, "known_limit": "Against measurements of liquid metals on crystals with a gap, this method's works of separation did worse than predicting no change. They are those of ideal, clean faces, and can be many times the measured ones, above all on diamond, SiC and nitrides.", "warnings": ["The 4f electrons of Pr are held in the core, as for a trivalent atom, by pslibrary's PAW files with an added f projector that was set by agreement with VASP.", "Nothing tests how far the two crystals would react in time, or whether this interface could be grown. Other faces, endings or oxygen contents can give very different values."], "caution": "Some of these results are doubtful; see the notes after them.", "substrate": {"formula": "HfSiO4", "space_group": "I4_1/amd", "lattice_lengths_A": [6.557, 6.557, 5.963], "face": "(101)", "cells_in_the_ending": 1, "outer_planes_before_relaxing": "Hf, O₃ at 0.4 Å, SiO at 1.1 Å, SiO at 2.2 Å", "on_the_relaxed_bare_face": "each element's outermost atom lies at a depth of 0.0 Å for O, 0.2 Å for Hf and 0.8 Å for Si", "hse06_gap_eV": 7.29, "r2scan_rvv10_gap_without_spin_orbit_coupling_eV": 6.06, "spin_orbit_coupling_included": true, "bare_ionisation_energy_eV": 7.26, "bare_electron_affinity_eV": -0.03}, "film": {"formula": "PrMg", "space_group": "Pm-3m", "lattice_lengths_A": [3.909, 3.909, 3.909], "face": "(110)", "cells_in_the_ending": 1, "outer_planes_before_relaxing": "PrMg, PrMg at 2.8 Å", "on_the_relaxed_bare_face": "each element's outermost atom lies at a depth of 0.0 Å for Mg and 0.2 Å for Pr", "note": "The lattice lengths are the unstrained crystal's, and the bare levels the strained film's.", "bare_work_function_eV": 3.48}, "fit": "4 cells of PrMg(110) on 3 of HfSiO₄(101), with [1-10] along [1-1-1], in 87.2 Å² and 220 atoms; the film is strained by +2.7% and −1.8% in the plane and −0.5% along its normal", "values": {"electron_barrier_eV": 2.5, "hole_barrier_eV": 4.79, "work_of_separation_J_per_m2": 1.59, "shortest_distance_across_A": 1.93, "interface_dipole_eV": 1.01}, "standard_errors": {}, "definitions": {"electron_barrier_eV": "The substrate's conduction edge less the Fermi level.", "hole_barrier_eV": "The Fermi level less the substrate's valence edge.", "work_of_separation_J_per_m2": "The energy to part the interface into two relaxed slabs, with the film still strained.", "shortest_distance_across_A": "The shortest distance between an atom of the substrate and one of the film.", "interface_dipole_eV": "How far joining raises the film's levels against the substrate's, from where a common vacuum level puts them."}, "search": ["the learned potential PET-MAD, with D3's dispersion, relaxed 32 placings, and has a work of separation of 1.74 J/m² for this one", "HfSiO₄ ends, before relaxing and in one cell of its face, in Hf, O₃ at 0.4 Å, SiO at 1.1 Å, SiO at 2.2 Å", "PrMg ends, before relaxing and in one cell of its face, in PrMg, PrMg at 2.8 Å", "the potential has no spin, and was given La in place of Pr"], "other_endings": [], "bonding": "shortest distance across 1.93 Å (Mg–O, the film's atom first); contacts within 1.17 times their covalent radii and 0.7 Å of both atoms' shortest: Mg–O 3.4 per nm² at 1.93–2.21 Å, Pr–O 6.9 per nm² at 2.41–2.61 Å, Mg–Hf 3.4 per nm² at 2.99–3.53 Å, Pr–Hf 1.1 per nm² at 3.35 Å", "structure": {"cell_A": [[5.512, 0.0, 0.0], [-0.675, 15.814, 0.0], [0.0, 0.0, 48.0]], "symbols": "Hf O O O O Si Si O O O O Hf Hf O O O O Si Si O O O O Hf Hf O O O O Si Si O O O O Hf Hf O O O O Si Si O O O O Hf Hf O O O O Si Si O O O O Hf Hf O O O O Si Si O O O O Hf Hf O O O O Si Si O O O O Hf Hf O O O O Si Si O O O O Hf Hf O O O O Si Si O O O O Hf Hf O O O O Si Si O O O O Hf Hf O O O O Si Si O O O O Hf Hf O O O O Si Si O O O O Hf Hf O O O O Si Si O O O O Hf Hf O O O O Si Si O O O O Hf Hf O O O O Si Si O O O O Hf Pr Mg Pr Mg Pr Mg Pr Mg Pr Mg Pr Mg Pr Mg Pr Mg Pr Mg Pr Mg Pr Mg Pr Mg Pr Mg Pr Mg Pr Mg Pr Mg Pr Mg Pr Mg Pr Mg Pr Mg", "substrate_atoms": 180, "positions_from_the_learned_potential_A": [[4.5, 3.33, 7.03], [3.13, 4.77, 6.86], [-0.03, 1.6, 6.86], [2.88, 2.13, 7.32], [0.55, 4.49, 7.68], [0.28, 0.2, 7.6], [2.95, 2.19, 8.9], [4.29, 3.17, 9.04], [0.4, 0.3, 9.28], [1.69, 2.77, 9.71], [3.14, 0.81, 9.71], [0.31, 4.31, 9.99], [1.39, 1.03, 11.07], [-0.04, 2.54, 11.42], [4.03, 4.49, 11.42], [1.27, 5.02, 11.68], [2.86, 2.11, 12.17], [4.16, 3.08, 12.19], [1.41, 5.12, 13.29], [1.1, 0.81, 13.31], [4.3, 3.18, 13.8], [4.0, 0.39, 14.09], [1.55, 3.71, 14.09], [2.55, 1.89, 14.4], [5.31, 3.93, 15.5], [2.24, 0.15, 15.8], [0.8, 2.1, 15.8], [3.55, 2.63, 16.09], [1.25, 5.0, 16.58], [0.94, 0.69, 16.6], [3.69, 2.73, 17.7], [5.0, 3.7, 17.72], [1.08, 0.8, 18.21], [2.39, 3.28, 18.5], [3.83, 1.33, 18.5], [0.94, 4.77, 18.81], [2.08, 1.54, 19.91], [0.63, 3.03, 20.22], [4.7, 4.99, 20.22], [0.33, 0.24, 20.5], [3.53, 2.61, 20.99], [4.84, 3.58, 21.01], [0.47, 0.35, 22.12], [1.77, 1.31, 22.14], [4.97, 3.67, 22.65], [4.68, 0.9, 22.92], [2.23, 4.21, 22.92], [3.23, 2.37, 23.21], [0.49, 4.43, 24.26], [2.92, 0.67, 24.66], [1.51, 2.64, 24.69], [4.35, 3.17, 25.06], [0.28, 0.24, 25.34], [1.59, 1.2, 25.42], [4.41, 3.22, 26.68], [0.19, 4.12, 27.09], [1.66, 1.25, 27.03], [3.11, 3.81, 27.48], [4.5, 1.81, 27.51], [4.82, 15.81, 27.51], [0.6, 8.6, 7.03], [4.74, 10.04, 6.86], [1.58, 6.87, 6.86], [4.49, 7.4, 7.32], [2.16, 9.76, 7.68], [1.89, 5.48, 7.6], [4.57, 7.46, 8.9], [0.39, 8.45, 9.04], [2.02, 5.57, 9.28], [3.3, 8.04, 9.71], [4.75, 6.08, 9.71], [1.92, 9.58, 9.99], [3.0, 6.3, 11.07], [1.57, 7.81, 11.42], [0.13, 9.76, 11.42], [2.88, 10.29, 11.68], [4.47, 7.39, 12.17], [0.26, 8.35, 12.19], [3.02, 10.39, 13.29], [2.71, 6.08, 13.31], [0.4, 8.45, 13.8], [0.1, 5.66, 14.09], [3.16, 8.98, 14.09], [4.16, 7.16, 14.4], [1.41, 9.2, 15.5], [3.85, 5.42, 15.8], [2.41, 7.37, 15.8], [5.17, 7.9, 16.09], [2.86, 10.27, 16.58], [2.55, 5.96, 16.6], [-0.21, 8.0, 17.7], [1.1, 8.97, 17.72], [2.69, 6.07, 18.21], [4.0, 8.55, 18.5], [-0.07, 6.6, 18.5], [2.55, 10.04, 18.81], [3.69, 6.81, 19.91], [2.24, 8.31, 20.22], [0.8, 10.26, 20.22], [1.94, 5.51, 20.5], [5.15, 7.89, 20.99], [0.94, 8.85, 21.01], [2.08, 5.62, 22.12], [3.38, 6.58, 22.14], [1.06, 8.94, 22.63], [0.78, 6.15, 22.92], [3.82, 9.48, 22.91], [4.82, 7.66, 23.19], [2.06, 9.68, 24.28], [4.58, 5.91, 24.7], [3.09, 7.85, 24.65], [0.3, 8.42, 24.93], [1.96, 5.47, 25.39], [3.27, 6.47, 25.46], [0.45, 8.5, 26.54], [1.78, 9.45, 26.57], [3.4, 6.57, 27.08], [4.73, 9.14, 27.39], [0.67, 7.09, 27.31], [1.75, 5.36, 27.55], [2.21, 13.87, 7.03], [0.84, 15.31, 6.86], [3.19, 12.14, 6.86], [0.59, 12.67, 7.32], [3.77, 15.03, 7.68], [3.5, 10.75, 7.6], [0.67, 12.73, 8.9], [2.0, 13.72, 9.04], [3.63, 10.84, 9.28], [4.91, 13.31, 9.71], [0.85, 11.35, 9.71], [3.53, 14.85, 9.99], [4.61, 11.57, 11.07], [3.19, 13.08, 11.42], [1.74, 15.03, 11.42], [4.49, 15.56, 11.68], [0.57, 12.66, 12.17], [1.87, 13.62, 12.19], [4.63, 15.66, 13.29], [4.32, 11.35, 13.31], [2.01, 13.72, 13.8], [1.71, 10.93, 14.09], [4.77, 14.25, 14.09], [0.26, 12.43, 14.4], [3.02, 14.47, 15.5], [-0.05, 10.69, 15.8], [4.02, 12.64, 15.8], [1.27, 13.17, 16.09], [4.47, 15.54, 16.58], [4.16, 11.24, 16.6], [1.41, 13.27, 17.7], [2.71, 14.24, 17.72], [4.3, 11.34, 18.21], [0.1, 13.82, 18.5], [1.55, 11.87, 18.5], [4.16, 15.31, 18.81], [-0.21, 12.08, 19.91], [3.85, 13.58, 20.22], [2.41, 15.53, 20.22], [3.55, 10.79, 20.5], [1.25, 13.16, 20.99], [2.55, 14.12, 21.01], [3.69, 10.89, 22.12], [5.0, 11.85, 22.14], [2.67, 14.22, 22.64], [2.39, 11.43, 22.92], [-0.08, 14.76, 22.92], [0.93, 12.93, 23.2], [3.65, 14.94, 24.3], [0.65, 11.21, 24.68], [4.69, 13.16, 24.67], [1.91, 13.69, 24.98], [3.56, 10.76, 25.32], [4.85, 11.75, 25.44], [2.02, 13.75, 26.61], [3.33, 14.73, 26.66], [4.88, 11.83, 27.06], [0.74, 14.35, 27.44], [2.19, 12.32, 27.36], [3.23, 10.55, 27.43], [-0.36, 15.7, 41.14], [2.99, 1.86, 41.12], [2.4, 15.7, 38.42], [0.23, 1.86, 38.44], [-0.36, 15.7, 35.62], [2.98, 1.86, 35.62], [2.21, 15.66, 33.13], [5.36, 1.96, 33.06], [1.09, 0.18, 30.84], [2.61, 2.06, 28.51], [0.14, 3.84, 41.14], [2.82, 5.81, 41.12], [2.9, 3.84, 38.42], [0.06, 5.82, 38.44], [0.14, 3.84, 35.62], [2.82, 5.82, 35.62], [2.54, 3.58, 32.66], [5.16, 5.75, 32.59], [5.11, 3.54, 29.84], [2.01, 5.88, 30.51], [-0.02, 7.79, 41.14], [2.65, 9.77, 41.12], [2.73, 7.79, 38.42], [-0.1, 9.77, 38.44], [-0.03, 7.79, 35.62], [2.65, 9.77, 35.62], [2.38, 7.82, 33.01], [-0.36, 9.8, 32.29], [4.66, 7.45, 29.21], [2.33, 9.65, 30.32], [-0.19, 11.74, 41.14], [2.48, 13.72, 41.12], [2.56, 11.75, 38.42], [-0.27, 13.72, 38.44], [-0.19, 11.75, 35.62], [2.48, 13.72, 35.62], [2.42, 11.86, 32.7], [-0.42, 13.62, 32.79], [0.39, 12.43, 29.15], [3.26, 14.41, 30.24]], "relaxed_positions_A": [[4.5, 3.33, 7.03], [3.13, 4.77, 6.86], [-0.03, 1.6, 6.86], [2.88, 2.13, 7.32], [0.55, 4.49, 7.68], [0.28, 0.2, 7.6], [2.95, 2.19, 8.9], [4.29, 3.17, 9.04], [0.4, 0.3, 9.28], [1.69, 2.77, 9.71], [3.14, 0.81, 9.71], [0.31, 4.31, 9.99], [1.39, 1.03, 11.07], [-0.04, 2.54, 11.42], [4.03, 4.49, 11.42], [1.27, 5.02, 11.68], [2.86, 2.11, 12.17], [4.16, 3.08, 12.19], [1.41, 5.12, 13.29], [1.1, 0.81, 13.31], [4.3, 3.18, 13.8], [4.0, 0.39, 14.09], [1.55, 3.71, 14.09], [2.55, 1.89, 14.4], [5.31, 3.93, 15.5], [2.24, 0.15, 15.8], [0.8, 2.1, 15.8], [3.55, 2.63, 16.09], [1.25, 5.0, 16.58], [0.94, 0.69, 16.6], [3.69, 2.73, 17.7], [5.0, 3.7, 17.72], [1.08, 0.8, 18.21], [2.39, 3.28, 18.5], [3.83, 1.33, 18.5], [0.94, 4.77, 18.81], [2.08, 1.54, 19.91], [0.63, 3.03, 20.22], [4.7, 4.99, 20.22], [0.33, 0.24, 20.5], [3.53, 2.61, 20.99], [4.84, 3.58, 21.01], [0.47, 0.35, 22.12], [1.77, 1.31, 22.14], [4.98, 3.68, 22.63], [4.66, 0.88, 22.89], [2.22, 4.21, 22.9], [3.24, 2.39, 23.22], [0.48, 4.43, 24.31], [2.91, 0.64, 24.6], [1.5, 2.61, 24.62], [4.29, 3.07, 24.95], [0.27, 0.25, 25.31], [1.6, 1.19, 25.37], [4.39, 3.23, 26.57], [0.18, 4.2, 26.59], [1.72, 1.25, 26.98], [3.04, 3.81, 27.23], [4.56, 1.9, 27.51], [4.88, 15.86, 27.55], [0.6, 8.6, 7.03], [4.74, 10.04, 6.86], [1.58, 6.87, 6.86], [4.49, 7.4, 7.32], [2.16, 9.76, 7.68], [1.89, 5.48, 7.6], [4.57, 7.46, 8.9], [0.39, 8.45, 9.04], [2.02, 5.57, 9.28], [3.3, 8.04, 9.71], [4.75, 6.08, 9.71], [1.92, 9.58, 9.99], [3.0, 6.3, 11.07], [1.57, 7.81, 11.42], [0.13, 9.76, 11.42], [2.88, 10.29, 11.68], [4.47, 7.39, 12.17], [0.26, 8.35, 12.19], [3.02, 10.39, 13.29], [2.71, 6.08, 13.31], [0.4, 8.45, 13.8], [0.1, 5.66, 14.09], [3.16, 8.98, 14.09], [4.16, 7.16, 14.4], [1.41, 9.2, 15.5], [3.85, 5.42, 15.8], [2.41, 7.37, 15.8], [5.17, 7.9, 16.09], [2.86, 10.27, 16.58], [2.55, 5.96, 16.6], [-0.21, 8.0, 17.7], [1.1, 8.97, 17.72], [2.69, 6.07, 18.21], [4.0, 8.55, 18.5], [-0.07, 6.6, 18.5], [2.55, 10.04, 18.81], [3.69, 6.81, 19.91], [2.24, 8.31, 20.22], [0.8, 10.26, 20.22], [1.94, 5.51, 20.5], [5.15, 7.89, 20.99], [0.94, 8.85, 21.01], [2.08, 5.62, 22.12], [3.38, 6.58, 22.14], [1.08, 8.95, 22.63], [0.77, 6.16, 22.89], [3.83, 9.48, 22.89], [4.84, 7.66, 23.23], [2.08, 9.7, 24.31], [4.56, 5.93, 24.65], [3.12, 7.9, 24.66], [0.32, 8.44, 24.93], [1.96, 5.54, 25.3], [3.27, 6.49, 25.46], [0.46, 8.52, 26.55], [1.78, 9.48, 26.56], [3.38, 6.53, 27.08], [4.71, 9.1, 27.39], [0.67, 7.08, 27.27], [1.68, 5.33, 27.49], [2.21, 13.87, 7.03], [0.84, 15.31, 6.86], [3.19, 12.14, 6.86], [0.59, 12.67, 7.32], [3.77, 15.03, 7.68], [3.5, 10.75, 7.6], [0.67, 12.73, 8.9], [2.0, 13.72, 9.04], [3.63, 10.84, 9.28], [4.91, 13.31, 9.71], [0.85, 11.35, 9.71], [3.53, 14.85, 9.99], [4.61, 11.57, 11.07], [3.19, 13.08, 11.42], [1.74, 15.03, 11.42], [4.49, 15.56, 11.68], [0.57, 12.66, 12.17], [1.87, 13.62, 12.19], [4.63, 15.66, 13.29], [4.32, 11.35, 13.31], [2.01, 13.72, 13.8], [1.71, 10.93, 14.09], [4.77, 14.25, 14.09], [0.26, 12.43, 14.4], [3.02, 14.47, 15.5], [-0.05, 10.69, 15.8], [4.02, 12.64, 15.8], [1.27, 13.17, 16.09], [4.47, 15.54, 16.58], [4.16, 11.24, 16.6], [1.41, 13.27, 17.7], [2.71, 14.24, 17.72], [4.3, 11.34, 18.21], [0.1, 13.82, 18.5], [1.55, 11.87, 18.5], [4.16, 15.31, 18.81], [-0.21, 12.08, 19.91], [3.85, 13.58, 20.22], [2.41, 15.53, 20.22], [3.55, 10.79, 20.5], [1.25, 13.16, 20.99], [2.55, 14.12, 21.01], [3.69, 10.89, 22.12], [5.0, 11.85, 22.14], [2.68, 14.21, 22.63], [2.38, 11.44, 22.9], [-0.08, 14.75, 22.9], [0.94, 12.93, 23.25], [3.67, 14.95, 24.32], [0.66, 11.22, 24.67], [4.71, 13.16, 24.68], [1.93, 13.7, 24.99], [3.56, 10.78, 25.34], [4.86, 11.75, 25.47], [2.06, 13.78, 26.62], [3.37, 14.77, 26.66], [4.94, 11.8, 27.09], [0.78, 14.37, 27.43], [2.26, 12.34, 27.33], [3.25, 10.54, 27.52], [-0.48, 15.41, 41.2], [2.86, 1.57, 41.17], [2.28, 15.41, 38.47], [0.11, 1.57, 38.49], [-0.48, 15.41, 35.68], [2.86, 1.57, 35.68], [2.44, 15.38, 33.18], [5.62, 1.59, 33.15], [1.29, 0.01, 30.66], [2.57, 2.2, 28.42], [0.02, 3.55, 41.2], [2.7, 5.53, 41.17], [2.78, 3.55, 38.47], [-0.06, 5.53, 38.49], [0.02, 3.55, 35.68], [2.69, 5.53, 35.68], [2.71, 3.41, 32.91], [5.37, 5.49, 32.69], [5.28, 2.96, 30.17], [1.96, 5.48, 30.47], [-0.14, 7.5, 41.2], [2.53, 9.48, 41.17], [2.61, 7.5, 38.47], [-0.23, 9.48, 38.49], [-0.15, 7.5, 35.68], [2.53, 9.48, 35.68], [2.56, 7.52, 32.97], [-0.22, 9.54, 32.28], [4.62, 7.27, 29.15], [2.18, 9.39, 30.26], [-0.31, 11.46, 41.2], [2.36, 13.43, 41.17], [2.44, 11.46, 38.47], [-0.39, 13.43, 38.49], [-0.31, 11.46, 35.68], [2.36, 13.43, 35.68], [2.56, 11.59, 32.67], [-0.23, 13.43, 32.83], [0.55, 12.4, 29.14], [3.44, 14.15, 30.28]], "largest_force_eV_per_A": 0.079}, "notes_on_the_results": {"warnings": ["The joined cell has rearranged, moving an atom of Mg in PrMg by 1.9 Å, and another search could end elsewhere.", "The crystals have begun to react or mix, and the values include that. These atoms have lost at least half of their shortest bonds to their own crystal, and are bonded to the other: 1 Mg of PrMg (from Pr to O)."]}, "run_times": ["structure search with the learned potential PET-MAD and D3 (220 atoms): 722 s on 16 vCPUs (AMD EPYC).", "r²SCAN+rVV10 potentials and edges of a bulk crystal in our DFT code (12 atoms): 7 s on 16 vCPUs (AMD EPYC).", "HSE06 band edges of a bulk crystal in our DFT code (12 atoms): 29 s on 16 vCPUs (Intel Xeon).", "r²SCAN+rVV10 relaxation of a slab in our DFT code, 4 runs (40 to 220 atoms): 155 to 3,883 s each on 16 vCPUs (Intel Xeon).", "r²SCAN+rVV10 single point of a slab in our DFT code, 3 runs (40 to 220 atoms): 53 to 963 s each on 16 vCPUs (Intel Xeon)."]}